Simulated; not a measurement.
{"film": "amorphous InGaZnO₄ of low density (5.53 g/cm³)", "defect": "one added O", "series": "Added O atoms in amorphous InGaZnO₄ of low density (5.53 g/cm³), from site to site", "method": "Plane-wave PAW DFT in our DFT code, at the one k-point (¼, ¼, ¼) and at the film's own fixed lattice. r²SCAN found the structures, with the middle of a smooth cutoff at 330 eV in the searches and then at 540 eV. HSE06, DD-PBE0 and HISS are single points at those structures, at 510 eV. DD-PBE0 has 1/ε∞ = 0.292 of exact exchange, by the film's calculated ε∞, and HISS is a double range-separated hybrid. An even number of electrons was relaxed without spin, and then tested for a lower magnetic state in r²SCAN, but in the hybrids only at a peroxide's saddles with a narrow gap. \"HSE06, relaxed\" is no single point, but has each structure converged again in HSE06. At each charge DFT relaxed starting structures about the site. Where a first round of those gave a form of the wanted sort, with an even number of electrons, a learned potential proposed more. The lowest form of that sort was taken, which needn't be the lowest in the cell. Where hops were searched, it then settled, step by step, into any lower minimum that it reaches with its charge kept, either over less than 0.2 eV or, if that minimum is no hop away, by a way no higher than its lowest hop. The film wasn't annealed about it. At −2 the added O is an oxide ion like the rest, and is taken to be the one that is left over when all O are matched to the perfect film's sites by the least movement. At 0 two O are bonded, as a peroxide. The first starts lay within about 3.5 Å of the chosen O, and were followed wherever they relaxed to. The charge −1, which has one hole within 4.2 Å of the added O, was searched from their forms. A single hole counts as trapped if two atoms have at least 0.45 of its spin in r²SCAN, by Hirshfeld's moments. r²SCAN tends to spread a hole, and to distort the film too little about it. It may find none where a hybrid would, and the hybrids' single points may bind one too weakly. That, or a missed form, would make the correlation energy U too low. So a hole was also relaxed in HSE06 directly, with the metals pushed back from one O near the defect, and the spin set there. It began from r²SCAN's lowest minimum, or from the form with no hole, and r²SCAN's starts may include its result. In \"HSE06, relaxed\", levels and comparisons between sites take the lower of the two forms, unless that hole went over 4.2 Å away. Where it's over 0.1 eV the lower, those comparisons leave out the other methods' values that involve this charge, as a film's means always do. They leave out those values in every method where HSE06's hole didn't stay at the defect, and r²SCAN's lies over 0.2 eV above one that spread or went elsewhere. A hop moves the defect by over 1.5 Å, or changes which anions are bonded to each other. It keeps its charge all the way, and in r²SCAN has a barrier back of at least 0.15 eV. Ways on which the charge leaves for a band weren't aimed at, and don't count. An oxide ion often moves by pushing on the next, so any O within 3 Å of it may make that move. But where the spare's own place moves no more than 1.5 Å, it's called a rearrangement, and isn't ranked among the ion's hops. A peroxide's paths were searched without spin, so a lower one on which its two holes part would be missed. A hop's barrier is r²SCAN's highest saddle over the start, with no zero-point energy or correction for images. Where it has several, those within 0.1 eV of that one were tested too, and some lower ones, as where its prefactor is large. So was every saddle at which a peroxide's bond is over 1.6 Å long, or shared with a third O, as the hybrids raise those. Its rate adds the waiting time over any of them that lengthens the wait by a quarter or more in some method. An untested one may still be the slowest. A rate is along that one way, and counts no time in any minimum but the start. A hop's end may fall further. A single hop may be undone, so these aren't the activation energies of diffusion. Climbing-image nudged elastic bands (NEBs) ran towards the likeliest neighbouring minima. A saddle was sought at each hump, and any that converged was relaxed down both sides, until saddles, or NEBs with no hump, joined the two ends, or a few rounds had run. The lowest hops found are given, with each sort of end in turn. Rates are from harmonic transition-state theory with quantum modes and no thermal expansion, times Skodje and Truhlar's tunnelling factor for a parabolic barrier. A prefactor is one saddle's rate divided by exp(−barrier/kT), so it includes the zero-point energy, which the barrier leaves out. Every method's rate has r²SCAN's prefactor, in which any other mode within 15 cm⁻¹ of zero counts as 15. The modes are the whole cell's, at the lower cutoff. Structures and charges are r²SCAN's. A way that was still unjoined after a few rounds of NEBs was dropped, unless those put it under every joined hop, in which case more were run. In, Ga and Zn count as bonded to O, F or N within 2.65, 2.35 and 2.5 Å, and to Cl within 0.35 more. Two anions are bonded within 2.1 Å, or 2.3 with Cl. A metal's count of O leaves out an added O₂. Its bond to O is broken or made if it passes that length by 0.15 Å on both sides.", "film's_making": "The film is modelled by 8 cubic, periodic and stoichiometric cells of 168 atoms, with no surface and no hydrogen of their own. A learned potential cooled each from a melt, at 10 K/ps from 1,900 to 700 K, in a swollen box that it then released, which left it less dense, with wider voids. r²SCAN relaxed the cells to zero pressure, though a cube keeps a shear stress of about 1 GPa, and aged them: it put a vacancy (neutral, and +2) or a proton at each O, or a hydride beside each metal atom, relaxed, undid that and relaxed again, and kept any form that was over 0.04 eV lower with no O–O or metal–metal bond. A wider search can still find lower ones. A sputtered or ALD film isn't made so, and its structure may differ.", "known_errors": "At 14 sites of seven such defects in two compositions, r²SCAN's search was repeated with about twice the starts and paths. Two, of F and Cl in an O's place, found lower starts and hadn't ended. Of the others' 14 lowest barriers, eight stayed within 0.05 eV, and six fell, by 3 to 23%, so a lower hop is often missed. Converged again in cells four times as large, in r²SCAN at the lower cutoff, 13 barriers moved by 0.06 eV (root mean square; 4% of their mean), and one of them by about 20%. Another, which moves 26 atoms, didn't converge there. At the same structures, 94 r²SCAN barriers, none of them O₂'s, differed in VASP by 0.05 eV (root mean square; 4% of their mean), and the oxide ion's by 9%. Against the RPA at the same structures, 131 barriers of F, Cl, N₂ and the oxide ion differed by 8% in r²SCAN, 4% in HSE06, 5% in DD-PBE0 and 14% in HISS (root mean squares, over their mean of 1.3 eV). But 31 of a peroxide were on average 5% under the RPA's in r²SCAN, and 28% over it in HSE06, 33% in DD-PBE0 and 55% in HISS. These defects' prefactors weren't tested, and nor was the harmonic approximation.", "lab_check": "We know of no measured barrier or rate that is surely this defect's, so these values are unchecked.", "cell": {"atoms": "In24 Ga24 Zn24 O96", "side_Å": 13.27, "film's_density_g/cm³": 5.53}, "site": "cell 6, site 164, an O that was chosen at random, apart from its cell's others", "charges": [{"charge": "−2", "start": {"it_is": "an oxide ion", "its_anions": [{"atom": "O", "its_metals_(and_how_many_O_each_has)": "Zn at 1.92 Å (4 O), In at 2.05 Å (6 O), In at 2.18 Å (6 O)", "Bader_charge_e": -1.28}]}, "other_charges'_lowest_forms,_with_electrons_at_the_conduction_edge": {"0": {"away_Å": 2.9, "over_this_start,_with_that_move_but_no_barrier_eV": {"r²SCAN": 1.6, "HSE06": 1.84, "DD-PBE0": 2.73, "HISS": 2.46, "HSE06, relaxed": 1.88}}, "−1": {"away_Å": 0.5, "over_this_start,_with_that_move_but_no_barrier_eV": {"r²SCAN": 1.05, "HSE06": 1.34, "DD-PBE0": 1.8, "HISS": 1.72, "HSE06, relaxed": 1.36}}}, "search": "43 relaxations at neighbouring places, 27 NEBs and 28 saddles, some of which may be the same", "hops": [{"hop": "the spare oxide ion moves on", "the_spare's_place_moves,_whichever_O_takes_it,_by_Å": 3.58, "saddles_on_the_way": 2, "film's_change": {"furthest_move": "Zn by 2.05 Å", "move_over_0.5_Å": "1 Zn, 8 O and 1 In", "bonds_broken": "4 In–O and 2 Zn–O", "bonds_made": "1 In–O, 1 Ga–O and 5 Zn–O"}, "saddle": {"its_unstable_mode_moves_most": "Zn", "moving_O's_metals": "Zn at 1.97 Å (3 O), In at 2.02 Å (5 O), Zn at 2.13 Å (5 O), In at 2.44 Å (6 O)", "atoms_within_3.5_Å_of_the_moving_O_xyz": "O 0.00 0.00 0.00; Zn 0.70 -1.49 1.09; In 0.11 1.68 1.12; Zn 1.94 -0.17 -0.88; In -0.80 1.01 -2.06; O 0.92 -2.18 -0.74; O 2.27 1.39 0.49; O -0.75 2.67 -0.60; O 1.18 0.50 -2.54; O -1.70 -0.92 -2.16; O -1.42 0.78 2.52; In -0.81 -2.78 -1.85", "imaginary_wavenumber_cm⁻¹": 83}, "end": {"it_is": "an oxide ion", "its_anions": [{"atom": "O", "its_metals_(and_how_many_O_each_has)": "Ga at 1.83 Å (4 O), Zn at 2.04 Å (5 O), In at 2.05 Å (5 O)", "Bader_charge_e": -1.26}]}, "end_over_the_start_eV": {"r²SCAN": -0.18, "HSE06": -0.24, "DD-PBE0": -0.24, "HISS": -0.26, "HSE06, relaxed": -0.26}, "barrier_eV": {"r²SCAN": 0.51, "HSE06": 0.58, "DD-PBE0": 0.59, "HISS": 0.62, "HSE06, relaxed": 0.56}, "barrier's_range_across_methods": {"eV": 0.11, "percent_of_their_mean": 19}, "zero-point_change_eV": 0.0, "rates": {"100 °C": {"prefactor_THz": 3.5, "log10_of_the_rate_per_second": {"r²SCAN": 5.6, "HSE06": 4.8, "DD-PBE0": 4.6, "HISS": 4.2, "HSE06, relaxed": 5.0}, "range_in_decades": 1.4}, "250 °C": {"prefactor_THz": 3.7, "log10_of_the_rate_per_second": {"r²SCAN": 7.6, "HSE06": 7.0, "DD-PBE0": 6.9, "HISS": 6.6, "HSE06, relaxed": 7.2}, "range_in_decades": 1.0}, "400 °C": {"prefactor_THz": 3.8, "log10_of_the_rate_per_second": {"r²SCAN": 8.7, "HSE06": 8.3, "DD-PBE0": 8.2, "HISS": 7.9, "HSE06, relaxed": 8.4}, "range_in_decades": 0.8}}}, {"hop": "the spare oxide ion moves on", "the_spare's_place_moves,_whichever_O_takes_it,_by_Å": 3.43, "saddles_on_the_way": 3, "film's_change": {"furthest_move": "O by 1.64 Å", "move_over_0.5_Å": "11 O, 1 Zn and 1 In", "bonds_broken": "4 In–O, 1 Ga–O and 2 Zn–O", "bonds_made": "3 In–O, 4 Ga–O and 1 Zn–O"}, "saddle": {"its_unstable_mode_moves_most": "O", "moving_O's_metals": "Zn at 2.00 Å (4 O), In at 2.12 Å (5 O), Zn at 2.12 Å (5 O), In at 2.49 Å (6 O)", "atoms_within_3.5_Å_of_the_moving_O_xyz": "O 0.00 0.00 0.00; Zn 1.04 -1.58 0.64; In 1.56 1.36 0.45; Zn -1.03 1.69 -0.78; In -1.41 0.39 2.02; O 0.72 -0.49 2.35; O 0.87 2.06 -1.48; O -1.65 0.51 -2.24; O -1.12 2.44 1.05; In 0.71 0.31 -2.80; O -0.09 -1.62 -2.44; Ga -1.86 -1.28 -2.02; O -2.42 -1.95 -0.37; O 0.06 -3.10 1.41; O 2.28 -2.53 -0.72", "imaginary_wavenumber_cm⁻¹": 106}, "end": {"it_is": "an oxide ion", "its_anions": [{"atom": "O", "its_metals_(and_how_many_O_each_has)": "Zn at 2.06 Å (4 O), Ga at 2.08 Å (5 O), In at 2.20 Å (5 O), In at 2.20 Å (6 O)", "Bader_charge_e": -1.29}]}, "end_over_the_start_eV": {"r²SCAN": 0.78, "HSE06": 0.81, "DD-PBE0": 0.87, "HISS": 1.06, "HSE06, relaxed": 0.8}, "barrier_eV": {"r²SCAN": 0.97, "HSE06": 1.0, "DD-PBE0": 1.01, "HISS": 1.11, "HSE06, relaxed": 0.99}, "barrier's_range_across_methods": {"eV": 0.14, "percent_of_their_mean": 14}, "zero-point_change_eV": -0.03, "rates": {"100 °C": {"prefactor_THz": 7.1, "log10_of_the_rate_per_second": {"r²SCAN": -0.2, "HSE06": -0.6, "DD-PBE0": -0.8, "HISS": -2.2, "HSE06, relaxed": -0.5}, "range_in_decades": 2.0}, "250 °C": {"prefactor_THz": 6.2, "log10_of_the_rate_per_second": {"r²SCAN": 3.5, "HSE06": 3.2, "DD-PBE0": 3.0, "HISS": 2.1, "HSE06, relaxed": 3.3}, "range_in_decades": 1.4}, "400 °C": {"prefactor_THz": 5.9, "log10_of_the_rate_per_second": {"r²SCAN": 5.5, "HSE06": 5.3, "DD-PBE0": 5.2, "HISS": 4.4, "HSE06, relaxed": 5.4}, "range_in_decades": 1.1}}, "notes": ["Much of the cell rearranges on the way, so its barrier and prefactor may depend strongly on the cell's size."]}], "barriers_of_the_other_hops_that_were_found,_in_r²SCAN_at_the_lower_cutoff_eV": [1.03, 1.11, 1.14, 1.35], "notes": ["r²SCAN's search also met a minimum 0.18 eV under the start, with the defect 3.6 Å away and 10 of the atoms moved by over 0.5 Å."]}, {"charge": "0", "start": {"it_is": "a peroxide ion", "bonds": ["O–O at 1.486 Å"], "its_anions": [{"atom": "O", "its_metals_(and_how_many_O_each_has)": "Zn at 2.00 Å (4 O), In at 2.16 Å (5 O)", "Bader_charge_e": -0.68}, {"atom": "O", "its_metals_(and_how_many_O_each_has)": "Zn at 2.06 Å (4 O), Zn at 2.11 Å (4 O), In at 2.28 Å (6 O)", "Bader_charge_e": -0.72}]}, "other_charges'_lowest_forms,_with_electrons_at_the_conduction_edge": {"−1": {"away_Å": 3.0, "over_this_start,_with_that_move_but_no_barrier_eV": {"r²SCAN": -0.54, "HSE06": -0.5, "DD-PBE0": -0.93, "HISS": -0.74, "HSE06, relaxed": -0.52}}, "−2": {"away_Å": 2.9, "over_this_start,_with_that_move_but_no_barrier_eV": {"r²SCAN": -1.6, "HSE06": -1.84, "DD-PBE0": -2.73, "HISS": -2.46, "HSE06, relaxed": -1.88}}}, "search": "36 relaxations at neighbouring places, 33 NEBs and 45 saddles, some of which may be the same", "hops": [{"hop": "the O–O bond passes to another pair of O", "saddles_on_the_way": 3, "film's_change": {"furthest_move": "O by 1.95 Å", "move_over_0.5_Å": "3 O and 2 Zn", "bonds_broken": "2 In–O and 2 Zn–O", "bonds_made": "1 In–O and 4 Zn–O"}, "saddle": {"its_unstable_mode_moves_most": "O", "bonds": ["O–O at 2.022 Å", "O–O at 1.829 Å"], "its_anions": [{"atom": "O", "its_metals_(and_how_many_O_each_has)": "Ga at 1.84 Å (4 O), In at 2.05 Å (5 O)", "Bader_charge_e": -1.07}, {"atom": "O", "its_metals_(and_how_many_O_each_has)": "Zn at 2.05 Å (6 O), Zn at 2.17 Å (5 O), Zn at 2.22 Å (5 O)", "Bader_charge_e": -0.65}, {"atom": "O", "its_metals_(and_how_many_O_each_has)": "In at 2.13 Å (6 O), In at 2.14 Å (5 O), Zn at 2.20 Å (6 O), Zn at 2.41 Å (5 O)", "Bader_charge_e": -1.0}], "moving_O's_metals": "Zn at 2.05 Å (6 O), Zn at 2.17 Å (5 O), Zn at 2.22 Å (5 O)", "atoms_within_3.5_Å_of_the_moving_O_xyz": "O 0.00 0.00 0.00; O -0.86 1.47 -0.68; O 1.08 -1.63 0.52; Zn -0.26 -0.17 -2.02; Zn 0.14 1.55 1.52; Zn -1.94 -0.99 0.41; O -1.63 -1.78 -1.40; O 0.50 0.16 2.75; Ga 1.90 -0.86 1.97; O 1.08 -1.43 -2.60; O 1.44 1.50 -2.53; In 2.23 -2.27 -1.06; O -1.73 -1.90 2.18; In 0.29 3.06 -1.54; O 3.11 0.38 1.43; In -2.71 2.16 0.11", "imaginary_wavenumber_cm⁻¹": 313}, "end": {"it_is": "a peroxide ion", "bonds": ["O–O at 1.500 Å"], "its_anions": [{"atom": "O", "its_metals_(and_how_many_O_each_has)": "Ga at 1.92 Å (4 O), In at 2.13 Å (5 O)", "Bader_charge_e": -0.76}, {"atom": "O", "its_metals_(and_how_many_O_each_has)": "Zn at 2.09 Å (6 O), Zn at 2.34 Å (5 O), Zn at 2.42 Å (5 O)", "Bader_charge_e": -0.67}]}, "end_over_the_start_eV": {"r²SCAN": 0.38, "HSE06": 0.45, "DD-PBE0": 0.49, "HISS": 0.64, "HSE06, relaxed": 0.4}, "barrier_eV": {"r²SCAN": 1.06, "HSE06": 1.45, "DD-PBE0": 1.57, "HISS": 1.88, "HSE06, relaxed": 1.37}, "barrier's_range_across_methods": {"eV": 0.83, "percent_of_their_mean": 56}, "zero-point_change_eV": -0.09, "rates": {"100 °C": {"prefactor_THz": 670.0, "log10_of_the_rate_per_second": {"r²SCAN": 0.6, "HSE06": -4.8, "DD-PBE0": -6.4, "HISS": -10.6, "HSE06, relaxed": -3.7}, "range_in_decades": 11.2}, "250 °C": {"prefactor_THz": 440.0, "log10_of_the_rate_per_second": {"r²SCAN": 4.5, "HSE06": 0.6, "DD-PBE0": -0.5, "HISS": -3.5, "HSE06, relaxed": 1.4}, "range_in_decades": 8.0}, "400 °C": {"prefactor_THz": 370.0, "log10_of_the_rate_per_second": {"r²SCAN": 6.7, "HSE06": 3.7, "DD-PBE0": 2.8, "HISS": 0.5, "HSE06, relaxed": 4.3}, "range_in_decades": 6.2}}}], "barriers_of_the_other_hops_that_were_found,_in_r²SCAN_at_the_lower_cutoff_eV": [1.17, 1.3, 1.34, 1.38, 1.41, 1.42, 1.69, 1.7], "notes": ["While its hops were searched, it settled 0.22 eV under the first search's lowest form, in r²SCAN, and they start from there.", "r²SCAN's search also met a minimum 0.23 eV under the start, with the defect 3.2 Å away and 3 of the atoms moved by over 0.5 Å.", "In r²SCAN, HSE06, DD-PBE0, HISS and relaxed HSE06, another charge's lowest form lies under the top of every hop that was found, so it may sooner change its charge in a film that has free electrons. Doing so in place may take more."]}], "note_on_the_runs": "A run of rough relaxations has up to four, with the time of all and the steps of the longest.", "run_times": ["rough r²SCAN relaxations of a search, in our DFT code, 29 runs (169 atoms): 371 to 1,332 s each on 4 vCPUs (AMD EPYC, AMD EPYC 9755, Intel Xeon).", "rough r²SCAN bands, with their saddles and descents, in our DFT code, 60 runs (169 atoms): 238 to 7,614 s each on 4 vCPUs (AMD EPYC, AMD EPYC 9755, Intel Xeon).", "r²SCAN saddle search and single point, in our DFT code, 3 runs (169 atoms): 370 to 596 s each on 8 vCPUs (Intel Xeon).", "single points in HSE06, DD-PBE0, HISS, with the search for lower states, in our DFT code, 6 runs (169 atoms): 39 to 67 s each on one H100.", "HSE06 saddle search and single point, in our DFT code, 3 runs (169 atoms): 32 to 61 s each on one H100.", "r²SCAN relaxation and single point, in our DFT code, 3 runs (169 atoms): 183 to 353 s each on 8 vCPUs (AMD EPYC, Intel Xeon).", "HSE06 relaxation and single point, in our DFT code, 3 runs (169 atoms): 22 to 26 s each on one H100.", "the whole cell's rough r²SCAN force constants, by finite differences, in our DFT code, 5 runs (169 atoms): 186 to 216 s each on one H100."]}